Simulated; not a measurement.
{"film": "amorphous InGaZnO₄ (cooled at 3 K/ps)", "defect": "one H in an oxygen vacancy", "series": "Single H atoms in oxygen vacancies in amorphous InGaZnO₄ (cooled at 3 K/ps), from site to site", "method": "Plane-wave PAW DFT in our DFT code, at the one k-point (¼, ¼, ¼) and at the film's own fixed lattice. r²SCAN found the structures, with the middle of a smooth cutoff at 330 eV in the searches and then at 540 eV. HSE06, DD-PBE0 and HISS are single points at those structures, at 510 eV. DD-PBE0 has 1/ε∞ = 0.275 of exact exchange, by the film's calculated ε∞, and HISS is a double range-separated hybrid. An even number of electrons was relaxed without spin, and then tested for a lower magnetic state in r²SCAN, but in the hybrids only at saddles with a narrow gap. \"HSE06, relaxed\" is no single point, but has each structure converged again in HSE06. At each charge DFT relaxed starting structures about the site, and for a full shell that stayed there a learned potential proposed more. The lowest form at the site was taken, which needn't be the lowest in the cell. Where hops were searched, it then settled, step by step, into any lower minimum that it reaches with its electrons kept, either over less than 0.2 eV or, if that minimum is no hop away, by a way no higher than its lowest hop. Values are for the settled form unless they say otherwise. Only forms with the H on metal were searched, and a hydroxyl beside trapped electrons may lie lower. Further electrons count as the defect's if a metal within 4.2 Å of the H has a good share of them, so their trap may be a new bond beside it. Some starts at −1 moved metals or an O by 1 to 3 Å to make room for one, and how fast such a form arises is unknown. The learned potential followed up only the first round of those starts, and only where that gave a new or lower form. A hop moves an O or H by over 1.5 Å to another site, or changes what an H is bonded to. It keeps any trapped electrons at every minimum and saddle on its way, and in r²SCAN has a barrier back of at least 0.15 eV. Its barrier is r²SCAN's highest saddle over the start, with no zero-point energy or correction for images. Where it has several, those within 0.1 eV of that one were tested too, and some lower ones, as where its prefactor is large. Its rate adds the waiting time over any of them that lengthens the wait by a quarter or more in some method. An untested one may still be the slowest. A rate is along that one way, and counts no time in any minimum but the start. A hop's end may fall further. A single hop may be undone, so these aren't the activation energies of diffusion. Climbing-image nudged elastic bands (NEBs) ran towards the likeliest neighbouring minima. A saddle was sought at each hump, and any that converged was relaxed down both sides, until saddles, or NEBs with no hump, joined the two ends, or a few rounds had run. The lowest hops found are given, with each sort of end in turn. Rates are from harmonic transition-state theory with quantum modes and no thermal expansion, times Skodje and Truhlar's tunnelling factor for a parabolic barrier. A prefactor is one saddle's rate divided by exp(−barrier/kT), so it includes the zero-point energy, which the barrier leaves out. Every method's rate has r²SCAN's prefactor, in which any other mode within 15 cm⁻¹ of zero counts as 15. The modes are the whole cell's, at the lower cutoff. Structures and charges are r²SCAN's. In, Ga and Zn count as bonded to O within 2.65, 2.35 and 2.5 Å, and to H within 2.45, 2.2 and 2.25. A bond to O is broken or made if it passes that by 0.15 Å on both sides. Coordinates are in Å from the O, the vacant site, the H or the middle of two H.", "film's_making": "The film is modelled by 8 cubic, periodic and stoichiometric cells of 168 atoms, with no surface and no hydrogen of their own. A learned potential cooled each from a melt, at 3 K/ps from 1,900 to 700 K, at no pressure. r²SCAN relaxed the cells to zero pressure, though a cube keeps a shear stress of about 1 GPa, and aged them: it put a vacancy (neutral, and +2) or a proton at each O, or a hydride beside each metal atom, relaxed, undid that and relaxed again, and kept any form that was over 0.04 eV lower with no O–O or metal–metal bond. A wider search can still find lower ones. A sputtered or ALD film isn't made so, and its structure may differ.", "known_errors": "At 34 sites r²SCAN's search was repeated with twice the effort and another seed. Of their 50 lowest barriers, 37 stayed within 0.05 eV. The rest moved by a median of 24%, and three several-fold, mostly as the defect began in another form. At the full cutoff and with opposite finite differences, 12 hops' r²SCAN prefactors moved by 0.08 of a decade (root mean square; 20%), but the harmonic approximation itself wasn't tested. Converged again in cells eight times as large, in r²SCAN at the lower cutoff, 61 barriers moved by 0.10 eV (root mean square; 12% of their mean), and most where the defect rearranges the film widely. Nine more had saddles whose filled level lay over r²SCAN's conduction edge or within 0.3 eV of it, and at least four of those ionised. Even with their electrons kept at the defect, the nine fell by 25% on average (17% in HSE06 at those structures), and two by over 75%. At the same structures, 31 r²SCAN barriers differed in VASP by 0.05 eV (root mean square; 6%). Against the RPA at the same structures, 36 barriers of defects with H were on average 12% lower in r²SCAN, and 7 to 8% in HSE06 and DD-PBE0, while HISS's scattered by 12%. For 24 of bare vacancies, the root mean square difference was 5% in HSE06 and DD-PBE0, 10% in r²SCAN and 14% in HISS.", "lab_check": "We found no measured barrier or rate that is known to be this defect's, so these values are unchecked. Models of films' anneals and transistors' drift that were built on like calculations have missed their tests against measurements.", "cell": {"atoms": "In24 Ga24 Zn24 O96", "side_Å": 12.76, "film's_density_g/cm³": 5.88}, "site": "cell 4, site 151 (Ga2Zn), an O that was chosen at random, apart from its cell's others", "charges": [{"charge": "+1", "start": {"vacant_O_site_in_the_perfect_film,_which_isn't_the_chosen_one": {"its_metals_(and_how_many_O_each_has)": "Ga at 1.80 Å (4 O), Ga at 1.85 Å (4 O), Zn at 1.99 Å (4 O)", "Bader_charge_e": -1.3, "electron's_potential_energy_over_the_mean_at_O_eV": 0.07}, "hydrogen_is": "H on metal", "hydrogen": [{"nearest_O_Å": 2.576, "its_metals": "Zn at 1.72 Å (4 O), In at 1.96 Å (5 O)", "Bader_charge_e": -0.45}]}, "search": "72 relaxations at neighbouring places, 29 NEBs and 41 saddles", "ionising": "It can give electrons to the conduction band, as it becomes a hydroxyl. In r²SCAN the lowest such way found has its top 1.24 eV over the start. That is only an upper bound, and has no rate, since the band lies well over its true edge at this k-point. That way is lower than any hop that was found at this charge, so in r²SCAN it would probably ionise first.", "hops": [{"hop": "from H on metal to a hydroxyl", "saddles_on_the_way": 1, "H_moves_Å": [2.3], "film's_change": {"furthest_move": "O by 0.84 Å", "move_over_0.5_Å": "1 O", "bonds_broken": "1 In–O and 1 Zn–O"}, "saddle": {"its_unstable_mode_moves_most": "H", "hydrogen": [{"nearest_O_Å": 1.464, "its_metals": "Zn at 1.72 Å (3 O), In at 1.99 Å (4 O)", "Bader_charge_e": -0.1}], "atoms_within_3.5_Å_of_the_moving_H_xyz": "H 0.00 0.00 0.00; O 0.47 0.17 1.38; Zn 0.06 1.58 -0.68; In -0.55 -1.29 -1.42; In 1.41 -1.77 1.27; O 1.65 -1.81 -0.89; O -1.07 2.37 0.83; O 2.08 1.74 -0.37; In -1.46 0.72 2.23; Zn 2.62 -0.09 -0.87; O -2.47 -1.72 -0.49; Ga 2.28 1.34 1.53; O -0.29 -3.00 0.76; O -2.65 1.21 -1.38; O 3.08 -0.30 1.08", "imaginary_wavenumber_cm⁻¹": 1092}, "end": {"hydrogen_is": "a hydroxyl", "hydrogen": [{"nearest_O_Å": 0.979, "next_O_Å": 2.54, "between_those_O_Å": 2.75, "nearest_O's_metals": "In at 2.15 Å (6 O), In at 2.16 Å (6 O)", "Bader_charge_e": 0.45}], "trapped_electrons": {"of_the_highest_filled_level": "In with 4 O has 17% (and gains 0.64 e), Zn with 3 O has 16% (and gains 0.39 e)", "closest_of_those_metals": "In–Zn at 2.81 Å, against 3.30 in the perfect film"}}, "end_over_the_start_eV": {"r²SCAN": 0.46, "HSE06": 0.32, "DD-PBE0": 0.33, "HISS": 0.38, "HSE06, relaxed": 0.32}, "barrier_eV": {"r²SCAN": 1.32, "HSE06": 1.31, "DD-PBE0": 1.34, "HISS": 1.46, "HSE06, relaxed": 1.3}, "barrier's_range_across_methods": {"eV": 0.16, "percent_of_their_mean": 12}, "zero-point_change_eV": -0.05, "rates": {"100 °C": {"prefactor_THz": 190.0, "log10_of_the_rate_per_second": {"r²SCAN": -3.5, "HSE06": -3.4, "DD-PBE0": -3.8, "HISS": -5.5, "HSE06, relaxed": -3.3}, "range_in_decades": 2.2, "H's_rate_over_D's": 2.6}, "250 °C": {"prefactor_THz": 100.0, "log10_of_the_rate_per_second": {"r²SCAN": 1.3, "HSE06": 1.4, "DD-PBE0": 1.1, "HISS": -0.1, "HSE06, relaxed": 1.5}, "range_in_decades": 1.6, "H's_rate_over_D's": 1.8}, "400 °C": {"prefactor_THz": 80.0, "log10_of_the_rate_per_second": {"r²SCAN": 4.0, "HSE06": 4.1, "DD-PBE0": 3.9, "HISS": 2.9, "HSE06, relaxed": 4.2}, "range_in_decades": 1.2, "H's_rate_over_D's": 1.6}}}, {"hop": "H moves among the metals", "saddles_on_the_way": 1, "H_moves_Å": [1.83], "film's_change": {"furthest_move": "O by 1.52 Å", "move_over_0.5_Å": "2 O", "bonds_broken": "1 In–O and 1 Ga–O", "bonds_made": "1 Ga–O"}, "saddle": {"its_unstable_mode_moves_most": "O", "hydrogen": [{"nearest_O_Å": 2.443, "its_metals": "Ga at 1.62 Å (3 O), Zn at 1.85 Å (4 O)", "Bader_charge_e": -0.42}], "moving_O's_metals": "Ga at 1.79 Å (4 O), Zn at 2.03 Å (4 O)", "atoms_within_3.5_Å_of_the_moving_O_xyz": "O 0.00 0.00 0.00; Ga -1.43 1.06 -0.12; Zn -0.35 -1.94 0.50; H -0.42 -1.99 -1.35; Ga -0.63 0.17 2.40; Zn 1.20 2.20 -0.42; O 1.66 -2.03 0.64; Ga 0.48 -1.16 -2.41; O -1.29 1.74 1.66; O -0.76 2.50 -1.04; O -1.74 -1.25 1.84; Zn 2.76 -0.62 -0.13; O 2.71 1.25 0.20; O 0.82 -0.83 2.90; O 2.34 -0.65 -2.12; O -3.22 0.71 -0.16", "imaginary_wavenumber_cm⁻¹": 168}, "end": {"hydrogen_is": "H on metal", "hydrogen": [{"nearest_O_Å": 2.434, "its_metals": "Ga at 1.58 Å (3 O), Zn at 1.96 Å (4 O)", "Bader_charge_e": -0.41}]}, "end_over_the_start_eV": {"r²SCAN": 1.18, "HSE06": 1.24, "DD-PBE0": 1.25, "HISS": 1.34, "HSE06, relaxed": 1.23}, "barrier_eV": {"r²SCAN": 1.35, "HSE06": 1.44, "DD-PBE0": 1.46, "HISS": 1.6, "HSE06, relaxed": 1.44}, "barrier's_range_across_methods": {"eV": 0.25, "percent_of_their_mean": 17}, "zero-point_change_eV": -0.05, "rates": {"100 °C": {"prefactor_THz": 330.0, "log10_of_the_rate_per_second": {"r²SCAN": -3.7, "HSE06": -4.9, "DD-PBE0": -5.2, "HISS": -7.1, "HSE06, relaxed": -4.9}, "range_in_decades": 3.3, "H's_rate_over_D's": 0.9}, "250 °C": {"prefactor_THz": 290.0, "log10_of_the_rate_per_second": {"r²SCAN": 1.4, "HSE06": 0.6, "DD-PBE0": 0.4, "HISS": -0.9, "HSE06, relaxed": 0.6}, "range_in_decades": 2.4, "H's_rate_over_D's": 1.0}, "400 °C": {"prefactor_THz": 280.0, "log10_of_the_rate_per_second": {"r²SCAN": 4.3, "HSE06": 3.7, "DD-PBE0": 3.5, "HISS": 2.5, "HSE06, relaxed": 3.7}, "range_in_decades": 1.9, "H's_rate_over_D's": 1.0}}}, {"hop": "H moves among the metals", "saddles_on_the_way": 2, "H_moves_Å": [4.7], "film's_change": {"furthest_move": "O by 0.93 Å", "move_over_0.5_Å": "3 O, 1 Zn and 1 In", "bonds_broken": "1 In–O and 2 Zn–O", "bonds_made": "2 Zn–O"}, "saddle": {"its_unstable_mode_moves_most": "O", "hydrogen": [{"nearest_O_Å": 2.371, "its_metals": "Zn at 1.68 Å (3 O), Zn at 1.99 Å (4 O), Zn at 2.14 Å (4 O)", "Bader_charge_e": -0.44}], "moving_O's_metals": "Ga at 1.86 Å (4 O), Zn at 1.91 Å (4 O), Zn at 1.98 Å (4 O)", "atoms_within_3.5_Å_of_the_moving_O_xyz": "O 0.00 0.00 0.00; Ga 0.78 1.66 -0.28; Zn -1.91 -0.15 0.06; Zn 1.22 -1.48 0.49; H -1.26 -1.11 1.86; Zn -0.02 -0.17 2.52; Zn 0.61 -0.61 -2.42; O 1.46 1.19 -1.95; O 2.06 -1.65 -1.22; O -0.51 2.86 0.26; O 1.85 -0.85 2.27; O 2.07 2.01 0.99; O -2.49 -1.94 -0.71; O -2.80 1.20 -1.11; O 0.31 -3.12 0.93; O -1.29 -0.42 -3.04; O -0.96 1.63 2.91", "imaginary_wavenumber_cm⁻¹": 122}, "end": {"hydrogen_is": "H on metal", "hydrogen": [{"nearest_O_Å": 2.215, "its_metals": "Zn at 1.54 Å (4 O)", "Bader_charge_e": -0.39}]}, "end_over_the_start_eV": {"r²SCAN": 1.41, "HSE06": 1.46, "DD-PBE0": 1.48, "HISS": 1.55, "HSE06, relaxed": 1.45}, "barrier_eV": {"r²SCAN": 1.82, "HSE06": 1.85, "DD-PBE0": 1.88, "HISS": 2.02, "HSE06, relaxed": 1.84}, "barrier's_range_across_methods": {"eV": 0.2, "percent_of_their_mean": 10}, "zero-point_change_eV": -0.04, "other_saddles_that_slow_it": [{"over_r²SCAN's_highest_eV": {"r²SCAN": -0.03, "HSE06": -0.04, "DD-PBE0": -0.04, "HISS": -0.05}, "imaginary_wavenumber_cm⁻¹": 216, "zero-point_change_eV": -0.06, "prefactor_THz": {"100 °C": 94.0, "250 °C": 75.0, "400 °C": 68.0}}], "rates": {"100 °C": {"prefactor_THz": 43.0, "log10_of_the_rate_per_second": {"r²SCAN": -11.0, "HSE06": -11.4, "DD-PBE0": -11.7, "HISS": -13.7, "HSE06, relaxed": -11.3}, "range_in_decades": 2.6, "H's_rate_over_D's": 1.1}, "250 °C": {"prefactor_THz": 39.0, "log10_of_the_rate_per_second": {"r²SCAN": -4.1, "HSE06": -4.3, "DD-PBE0": -4.6, "HISS": -5.9, "HSE06, relaxed": -4.3}, "range_in_decades": 1.9, "H's_rate_over_D's": 1.1}, "400 °C": {"prefactor_THz": 38.0, "log10_of_the_rate_per_second": {"r²SCAN": -0.2, "HSE06": -0.4, "DD-PBE0": -0.6, "HISS": -1.6, "HSE06, relaxed": -0.3}, "range_in_decades": 1.4, "H's_rate_over_D's": 1.1}}, "notes": ["Its rates, and H's over D's (in r²SCAN), count the other saddle given too, while the barrier and the prefactor beside them are those of r²SCAN's highest alone. A height over it is from single points at both saddles, as the search left them, with spin tested only at a narrow gap. Relaxed HSE06 takes HSE06's."]}]}], "note_on_the_runs": "A run of rough relaxations has up to four, with the time of all and the steps of the longest.", "run_times": ["rough r²SCAN relaxations of a search, in our DFT code, 18 runs (168 atoms): 295 to 465 s each on 8 vCPUs (AMD EPYC).", "rough r²SCAN bands, with their saddles and descents, in our DFT code, 29 runs (168 atoms): 324 to 2,526 s each on 8 vCPUs (AMD EPYC, Intel Xeon).", "r²SCAN saddle search and single point, in our DFT code, 4 runs (168 atoms): 272 to 330 s each on 8 vCPUs (AMD EPYC).", "single points in HSE06, DD-PBE0, HISS, with the search for lower states, in our DFT code, 6 runs (168 atoms): 37 to 63 s each on one H200.", "HSE06 saddle search and single point, in our DFT code, 3 runs (168 atoms): 25 to 30 s each on one H200.", "r²SCAN relaxation and single point, in our DFT code, 3 runs (168 atoms): 242 to 267 s each on 8 vCPUs (AMD EPYC).", "HSE06 relaxation and single point, in our DFT code, 3 runs (168 atoms): 23 to 30 s each on one H200.", "the whole cell's rough r²SCAN force constants, by finite differences, in our DFT code, 4 runs (168 atoms): 165 to 183 s each on one H200.", "the whole cell's rough r²SCAN force constants, by finite differences, in our DFT code (168 atoms): 184 s on one H100.", "single points in r²SCAN, HSE06, DD-PBE0, HISS, with the search for lower states, in our DFT code, 2 runs (168 atoms): 41 to 77 s each on one H100."]}